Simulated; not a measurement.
{"reaction": "VCl4 + Al(CH3)3 → V(CH3)Cl3 + Al(CH3)2Cl", "what": "Exchange of ligands in the gas: Cl on V changes places with CH3 on the Al of Al(CH3)3.", "about": "One reaction of two uncharged molecules in the gas. The first is a precursor for atomic layer or chemical vapour deposition, a fragment of one or the product of its earlier exchanges, and the other a co-reactant, etchant, by-product or radical that it may meet. Such reactions run where doses overlap, and are only analogues of those on a surface. The reaction was listed by rule, so the same pair may react faster in another way, and its molecules may never have been made. Each is taken as a monomer, though some, such as BH3 and many of Al's, dimerise. Formulas show which atoms are joined, and no multiple bonds.", "method": {"program": "PySCF 2.15.1, in Gaussian basis sets with density fitting. Elements beyond Kr have scalar-relativistic core potentials, and lighter ones no relativity.", "search": "The learned potential OrbMol-v2 searched each molecule's shapes, conformers and spins. It sought the path from random guesses with the bonds half made, and by drawing the free molecules together, and followed each saddle down on both sides. Isomers of one complex are taken to interconvert freely.", "structures": "The lowest few forms of each molecule and the lowest path's saddles were relaxed in ωB97X-D3(BJ), in def2-TZVP with def2-SVP on C and H. So were that path's intermediates, and the reactants' complex and the deepest one where the potential binds them by over 34 kJ/mol, in one whole spin. That functional also gave the harmonic vibrations (by finite differences), the dipoles, the Mayer bond orders and the Hirshfeld charges, whose free atoms are spherical, spin-restricted Hartree–Fock ones.", "energies": "Single points on those structures in def2-TZVPD, with no counterpoise correction. ωB97M-V is the main method, and each molecule has the spin that is lowest in it. Open shells are unrestricted, and so is a singlet saddle, pair's complex or molecule with a partly filled d shell, where ωB97X-D3(BJ) finds that lower. Those states were tested for stability only in that functional, from which the others start. The d⁰ molecules of Cr, Ru and Os were tested too, unless a doubt says otherwise, but are taken as open shells only where all four functionals prefer that by 8 kJ/mol or more, since exact exchange favours it. Other singlet molecules are restricted and untested. r²SCAN has no exact exchange, and usually puts barriers too low. Spin–orbit coupling is left out, but for the levels of free O, OH and halogen atoms, which are from separate first-order PBE0 runs in our DFT code.", "CCSD(T)": "On restricted Hartree–Fock orbitals with a frozen core, in def2-TZVPP, plus MP2's change on going to def2-QZVPP. It isn't extrapolated to a complete basis. Transition metals' outer s and p shells, and the d shells of Ga to Br and In to I, are correlated in these valence bases with no counterpoise correction, which overbinds their saddles and complexes (by up to 26 kJ/mol, or 39%, in a few tests in MP2).", "thermal_terms": "Ideal gases at 1 bar, of rigid rotors with unscaled harmonic vibrations, each in one conformer. The entropy of modes under about 100 cm⁻¹ is damped by Grimme's formula. All the methods share these terms.", "rates": "Transition-state theory from the free reactants over each saddle, with Eckart's tunnelling. That is in series with their meeting, as hard spheres 5 Å across, and with the products' parting, by detailed balance with such a meeting (or for a single product, with its falling apart at kT/h). They're forward rates, in the limit of high pressure, with any complex in a steady state. An error of 10 kJ/mol changes one eightfold at 300 °C. The shared entropies' error can be tenfold too, and isn't in the spread."}, "known_errors": ["Against measurements on small molecules, ωB97M-V missed three of our five marks. Its reaction enthalpies are off by 7 kJ/mol on average (8%) in 27 cases with no transition metal, which passed, and by 20 (24%) in 14 with one, which missed. Its 16 rates of abstraction are off threefold on average, which passed. Its 12 other rates are off twentyfold, and their changes between like cases by 106%, which missed. The worst are its only two of transition metals: Ti(NMe2)4 with NH3 is ten million times too slow, for no known reason, and Fe(CO)4 with H2, which changes spin, 20,000 times too fast. Its 20 activation energies are off by 7 kJ/mol (42%), which missed. In that order CCSD(T), which lacks that Ti case, is off by 6%, 16%, elevenfold, eightfold and 21%. Four more cases have no calculated rate. Nearly all the rates are of silanes and germanes, and none is of Mo, W, Ru, Rh or Ir, nor of an exchange between centres, a silylation, an addition to an oxo or a transfer of O.", "In 47 random cases with a rate, most of them small, a separate search from other random starts gave one over ten times higher in 1 (2%), by 300,000 times, and over ten times lower in 2.", "DFT refines only the potential's lowest saddle for a stage, unless that fails. "], "molecules": {"VCl4": {"spin": "doublet", "reacting_bonds": ["V–Cl 2.12 Å, order 1.20"], "charges_e": ["V +0.34"], "dipole_D": 0.0, "symmetry_number": 12}, "Al(CH3)3": {"spin": "singlet", "reacting_bonds": ["Al–C 1.96 Å, order 1.05"], "dipole_D": 0.01, "symmetry_number": 6}, "V(CH3)Cl3": {"spin": "doublet", "reacting_bonds": ["V–C 1.97 Å, order 1.18"], "charges_e": ["V +0.37"], "dipole_D": 1.87, "symmetry_number": 3}, "Al(CH3)2Cl": {"spin": "singlet", "reacting_bonds": ["Al–Cl 2.11 Å, order 1.14"], "charges_e": ["Al +0.58"], "dipole_D": 2.18, "symmetry_number": 2}}, "reaction_enthalpy_at_298_K_kJ_mol": {"ωB97M-V": -57.8, "PW6B95-D3(BJ)": -48.3, "PBE0-D3(BJ)": -47.6, "r²SCAN-D4": -40.1, "CCSD(T)": -51.0, "range": "17.7 kJ/mol, 36% of their mean size", "signs": "agree"}, "of_which_zero_point_kJ_mol": 1.0, "reaction_entropy_at_298_K_J_mol_K": 16.0, "ωB97M-V_reaction_free_energy_at_1_bar_kJ_mol": {"100 °C": -64.2, "200 °C": -66.4, "300 °C": -68.7, "400 °C": -71.1}, "paths": [{"whole_spin": "doublet", "tries": 128, "path": "The lowest found. A lower one may exist.", "stages": [{"saddle_between": "the reactants' complex and an intermediate with both the old and the new bonds, by descents in DFT", "imaginary_mode_cm-1": "70i", "enthalpy_over_the_free_reactants_at_298_K_kJ_mol": {"ωB97M-V": -17.6, "PW6B95-D3(BJ)": -23.8, "PBE0-D3(BJ)": -20.7, "r²SCAN-D4": -19.2, "range": "6.2 kJ/mol, 31% of their mean size", "signs": "agree"}, "of_which_zero_point_kJ_mol": 5.6, "entropy_at_298_K_J_mol_K": -170.1, "parting": ["V–Cl 2.18 Å, order 0.99", "Al–C 1.98 Å, order 0.96"], "forming": ["V–C 3.16 Å, order 0.09", "Al–Cl 2.53 Å, order 0.28"], "charge_on_the_first_reactants_atoms_e": 0.21, "spin_on_them": 0.99, "structure_Å": "V 0.00 0.00 0.00; Cl 0.40 -2.04 0.35; Cl -2.06 -0.03 -0.51; Cl -0.09 1.18 1.83; Cl 0.84 1.06 -1.61; Al 2.41 1.53 1.97; C 2.58 1.38 3.91; H 2.03 2.18 4.44; H 2.21 0.42 4.30; H 3.64 1.47 4.22; C 2.50 3.27 1.08; H 2.10 3.26 0.05; H 3.55 3.61 1.01; H 1.95 4.04 1.64; C 3.01 -0.07 0.96; H 4.10 0.13 0.92; H 2.89 -1.01 1.53; H 2.75 -0.26 -0.09"}], "lowest_complexes_found": [{"what": "the products' complex", "enthalpy_over_the_free_reactants_at_298_K_kJ_mol": {"ωB97M-V": -122.9, "PW6B95-D3(BJ)": -116.4, "PBE0-D3(BJ)": -113.9, "r²SCAN-D4": -102.3, "range": "20.6 kJ/mol, 18% of their mean size", "signs": "agree"}, "entropy_at_298_K_J_mol_K": -156.8, "parting": ["V–Cl 2.45 Å, order 0.58", "Al–C 4.38 Å, order 0.00"], "forming": ["V–C 2.01 Å, order 1.14", "Al–Cl 2.27 Å, order 0.64"], "other_bonds_between_the_two": ["Cl–Al 2.30 Å, order 0.57"], "charge_on_the_first_reactants_atoms_e": -0.08, "spin_on_them": 1.08}, {"what": "the reactants' complex", "enthalpy_over_the_free_reactants_at_298_K_kJ_mol": {"ωB97M-V": -22.2, "PW6B95-D3(BJ)": -25.7, "PBE0-D3(BJ)": -23.9, "r²SCAN-D4": -22.3, "range": "3.5 kJ/mol, 15% of their mean size", "signs": "agree"}, "entropy_at_298_K_J_mol_K": -143.0, "parting": ["V–Cl 2.16 Å, order 1.04", "Al–C 1.97 Å, order 1.03"], "forming": ["V–C 3.64 Å, order 0.03", "Al–Cl 2.66 Å, order 0.21"], "charge_on_the_first_reactants_atoms_e": 0.22, "spin_on_them": 1.0}]}], "rates": {"°C": [100, 200, 300, 400], "log10_rate_constant_cm3_per_molecule_and_s": {"ωB97M-V": [-12.8, -13.2, -13.3, -13.4], "PW6B95-D3(BJ)": [-12.0, -12.5, -12.8, -12.9], "PBE0-D3(BJ)": [-12.4, -12.8, -13.1, -13.2], "r²SCAN-D4": [-12.6, -13.0, -13.2, -13.3], "range": [0.8, 0.7, 0.5, 0.5]}, "ωB97M-V_log10_chance_per_collision": [-3.3, -3.7, -3.9, -4.0], "ωB97M-V_limited_at_300_°C_by": "a saddle", "ωB97M-V_tunnelling_factor_at_the_highest_saddle": [1.0, 1.0, 1.0, 1.0]}, "doubts": ["Some of these results are doubtful; see the notes after them."], "notes_on_the_results": {"doubts": ["In DFT the doublet path stops at an intermediate, and the rest of the way wasn't followed, so a higher saddle may have been missed.", "Its highest saddle lies below the free reactants in electronic energy, where transition-state theory overstates the rate. No barrier was sought on the way into the complex before it."]}, "run_times": ["search over shapes, conformers and spins, with the learned potential OrbMol-v2, 4 runs (5 to 13 atoms): 15 to 28 s each on 4 vCPUs (AMD EPYC).", "ωB97X-D3(BJ) relaxations and vibrations, and single points in four functionals, in PySCF, 2 runs (5 to 8 atoms): 1,360 to 1,473 s each on 16 vCPUs (AMD EPYC).", "ωB97X-D3(BJ) relaxations and vibrations, and single points in four functionals, in PySCF, 2 runs (10 to 13 atoms): 141 to 320 s each on 4 vCPUs (AMD EPYC).", "search for a reaction's path, with the learned potential OrbMol-v2, 2 runs (18 atoms): 332 to 477 s each on 16 vCPUs (AMD EPYC, Intel Xeon).", "ωB97X-D3(BJ) saddle search and vibrations, and single points in four functionals, in PySCF (18 atoms): 8,323 s on 16 vCPUs (Intel Xeon).", "ωB97X-D3(BJ) relaxation of a complex, its vibrations, and single points in four functionals, in PySCF, 2 runs (18 atoms): 2,931 to 3,338 s each on 16 vCPUs (AMD EPYC, Intel Xeon).", "CCSD(T) in a triple-zeta basis, and MP2 in that and a quadruple-zeta one, in PySCF, 2 runs (5 to 8 atoms): 1,259 to 2,132 s each on 16 vCPUs (AMD EPYC, Intel Xeon).", "CCSD(T) in a triple-zeta basis, and MP2 in that and a quadruple-zeta one, in PySCF, 2 runs (10 to 13 atoms): 167 to 398 s each on 8 vCPUs (AMD EPYC)."]}